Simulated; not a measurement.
{"formula": "Zr10Si7", "space_group": "P-31m", "property": "Bader charges", "method": {"name": "r²SCAN, with Bader's analysis of the density", "program": "our DFT code", "known_error": "In our tests on over 100 crystals, our DFT code's and VASP's mean charges of an element differed by 0.01 e in the median, and by about 0.3 e at most, in perchlorates, where our DFT code's match a calculation with all the electrons."}, "notes": ["Sites are numbered by element in the order of the structure's list, and are given only where an element's atoms differ by 0.05 e or more.", "A Bader charge is not an oxidation state: in a salt it's usually smaller, and in an alloy it also counts how the atoms share the space.", "Our own script averages the atoms' charges, and gives any maximum of the density on a bond between two like atoms of a non-metal or metalloid to those atoms.", "Electrons between the atoms, as in an electride, count as an atom's unless the density has a maximum there."], "values": {"mean_charges_e": {"Zr": 1.25, "Si": -1.79}, "charges_of_unlike_sites_e": {"Zr1": 1.1, "Zr2": 1.13, "Zr3": 1.34, "Si1": -1.65, "Si2": -1.81}, "mean_basin_volumes_Å3": {"Zr": 15.6, "Si": 23.7}}, "structure": {"cell": {"a": 8.102, "c": 5.665}, "sites": [["Zr", "2c", "1/3", "2/3", 0], ["Zr", "2d", "1/3", "2/3", 0.5], ["Zr", "6k", 0.2639, 0, 0.2581], ["Si", "1a", 0, 0, 0], ["Si", "6k", 0.3893, 0, 0.7533]], "relaxed_in": "r²SCAN", "starting_structure": "a guess, made by putting other elements into another crystal's structure, and relaxing or resizing it with learned potentials"}, "ground_state": {"method": "r²SCAN", "program": "our DFT code", "energy_above_hull_meV_per_atom": 77, "magnetic_order": "none"}, "run_times": {"this_property": ["Our DFT code, r²SCAN single point with Bader charges (17 atoms, 324 k-points): 12 s on 16 vCPUs (AMD EPYC)."]}}